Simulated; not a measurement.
{"formula": "RaTcH9", "space_group": "P6_3/mmc", "property": "Bader charges", "method": {"name": "r²SCAN, with Bader's analysis of the density", "program": "our DFT code", "known_error": "In our tests on over 100 crystals, our DFT code's and VASP's mean charges of an element differed by 0.01 e in the median, and by about 0.3 e at most, in perchlorates, where our DFT code's match a calculation with all the electrons."}, "notes": ["A Bader charge is not an oxidation state: in a salt it's usually smaller, and in an alloy it also counts how the atoms share the space.", "Our own script averages the atoms' charges, and gives any maximum of the density on a bond between two like atoms of a non-metal or metalloid to those atoms.", "The values leave out spin–orbit coupling.", "The remaining notes are on the crystal's structure and ground state.", "Nearly all the compounds of Ra from which the hull is built are copies of like elements' compounds, so a missing competing phase is likelier than usual.", "The gap in r²SCAN is typically 20 to 30% too narrow, by our tests."], "values": {"mean_charges_e": {"Ra": 1.62, "Tc": 1.03, "H": -0.29}, "mean_basin_volumes_Å3": {"Ra": 30.4, "Tc": 12.9, "H": 8.7}}, "structure": {"cell": {"a": 5.325, "c": 9.906}, "sites": [["Ra", "2a", 0, 0, 0], ["Tc", "2c", "1/3", "2/3", 0.25], ["H", "6h", 0.1555, 0.311, 0.25], ["H", "12k", 0.4632, 0.9264, 0.1308]], "relaxed_in": "r²SCAN", "starting_structure": "a guess, made by putting other elements into another crystal's structure, with its cell estimated from like compounds, by learned potentials and a fit to DFT's volumes"}, "ground_state": {"method": "r²SCAN", "program": "our DFT code", "energy_above_hull_meV_per_atom": 0, "magnetic_order": "none"}, "run_times": {"this_property": ["Our DFT code, r²SCAN single point with Bader charges (22 atoms, 196 k-points): 28 s on 4 vCPUs (Intel Xeon)."]}}